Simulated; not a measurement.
{"formula": "Hf6RuSi2", "space_group": "P-62m", "property": "orbital make-up of the electronic states", "method": {"name": "r²SCAN, with Löwdin's projections of the states", "program": "our DFT code", "known_error": "In our tests on 61 crystals, our DFT code and VASP agreed within 0.05 eV on a centre and 1 point on a share nine times in ten, but another choice of orbitals often changes a share by 10 to 60% of itself, and typically moves a centre by 0.1 eV, or by 0.3 for an early metal's d and 0.7 for a metal's p."}, "notes": ["Our DFT code projects the states on free atoms' orbitals, made orthogonal by Löwdin's method, and our own script averages over energy, so counts and shares are approximate.", "A shell's centre is the mean energy of the middle 80% of its filled states, over all its element's atoms, and its marks are the means around their 10% and 90% points. Its count includes its share of the bonds, so a formally empty shell has one too.", "Energies are from the Fermi level, and states are counted down to −12 eV, or −17 for Hf 5d and Si 3p. A shell may have gaps between its marks, so its centre is a mean and needn't be a level. Weight in a distant band can pull a mark far out, and the centre too.", "Densities of states are of both spins, and are converged to about 5%, except beside narrow peaks and in dips. Those at the Fermi level are averaged over about 0.1 eV, so beside a steep edge they take in its tail.", "The rest of the states lies in shells that aren't named, such as most elements' outer s, or in no orbital, as between the atoms. Most metals' empty p shells aren't projected on, so their neighbours' counts and shares take in part of that weight.", "These states are calculated without spin–orbit coupling, which would split Hf 5d."], "values": {"filled_shells": {"Hf 5d": {"electrons_per_atom": 3.0, "centre_eV": -1.96, "lower_mark_eV": -4.9, "upper_mark_eV": -0.3}, "Ru 4d": {"electrons_per_atom": 7.4, "centre_eV": -2.9, "lower_mark_eV": -4.0, "upper_mark_eV": -1.3}, "Si 3p": {"electrons_per_atom": 3.0, "centre_eV": -2.96, "lower_mark_eV": -5.1, "upper_mark_eV": -1.0}}, "states_at_the_fermi_level_per_eV_per_atom": 1.0, "mean_states_per_eV_per_atom_in_ranges_from_the_fermi_level": {"−1.5 to 0 eV": 0.88, "−0.3 to 0 eV": 0.93, "0 to 0.3 eV": 0.8, "0 to 1.5 eV": 0.53}, "shares_at_the_fermi_level_percent": {"Hf 5d": 72, "Ru 4d": 9, "Si 3p": 5, "the rest": 14}, "states_at_the_fermi_level_per_eV_per_atom_of_its_element": {"Hf 5d": 1.08, "Ru 4d": 0.84, "Si 3p": 0.22}}, "structure": {"cell": {"a": 7.561, "c": 3.449}, "sites": [["Hf", "3f", 0.4082, 0, 0], ["Hf", "3g", 0.7397, 0, 0.5], ["Ru", "1a", 0, 0, 0], ["Si", "2d", "1/3", "2/3", 0.5]], "relaxed_in": "r²SCAN", "starting_structure": "a guess, made by putting other elements into a structure that a learned potential had relaxed, and scaling its cell"}, "ground_state": {"method": "r²SCAN", "program": "our DFT code", "energy_above_hull_meV_per_atom": 161, "magnetic_order": "none"}, "notes_on_the_results": {"notes": ["Within 1.5 eV of the Fermi level the density of states, per eV and atom and averaged over about 0.1 eV, is highest (1.19) at −0.70 eV. It stays above half of that from −1.38 to +0.42 eV. Within 1.5 eV of the Fermi level it is lowest (0.33) at the lower end of that range."]}, "run_times": {"this_property": ["Our DFT code, r²SCAN single point with density of states (9 atoms, 360 k-points, 1,900-point k-mesh for the density of states): 25 s on 16 vCPUs (AMD EPYC)."]}}